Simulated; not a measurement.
{"series": "Competing phases: perovskite BaTiO₃ with n times 1 Sr for Ba and 1 Zr for Ti, with its cations in a quasi-random order, stress-free", "what_changes": "the share", "about": "These values are gathered from the members' own records, and the series may have further members that aren't given here. A pair of members is compared in the methods that have both. The methods disagree on it if two put it in opposite orders, each by more than any stated margin, and it's otherwise too close to tell if one is within that margin. Signs are counted likewise. A percentage is null where the mean size is within the margin. Agreement between methods doesn't show that they're right.", "quantities": [{"quantity": "its energy over the compounds into which it could split, in meV per formula unit", "methods_and_checks": ["DFT in VASP at 0 K, in small ordered cells, from structures that the learned potential PET-MAD proposed. Each functional has its own relaxations, but for HSE06, which is on the r²SCAN+rVV10 structures. For such cells it has no check against measurements. A doped cell is one arrangement in one shape of cell, either of which can decide the sign of a change."], "members": [{"member": "n = 1 in 8 formula units, Ba₇SrTi₇ZrO₂₄", "r²SCAN+rVV10": -7.7, "PBEsol": 0.9, "LDA": 7.9, "HSE06": -13.0}, {"member": "n = 2 in 8 formula units, Ba₆Sr₂Ti₆Zr₂O₂₄", "note": "As the cell repeats, its added Sr and Zr atoms form endless rows of sites under 4 Å apart.", "r²SCAN+rVV10": 6.7, "PBEsol": 21.6, "LDA": 38.5, "HSE06": -6.6}, {"member": "n = 4 in 8 formula units, Ba₄Sr₄Ti₄Zr₄O₂₄", "note": "As the cell repeats, its added Sr and Zr atoms form an endless network of sites under 4 Å apart.", "r²SCAN+rVV10": 46.5, "PBEsol": 57.4, "LDA": 70.3, "HSE06": 36.7}, {"member": "n = 6 in 8 formula units, Ba₂Sr₆Ti₂Zr₆O₂₄", "note": "As the cell repeats, its remaining Ba and Ti atoms form endless rows of sites under 4 Å apart."}]}]}